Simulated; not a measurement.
{"property": "how strain changes a point defect's energies", "host": "monoclinic ZrO2", "formula": "ZrO2", "defect": "Nb on a site of Zr paired with an interstitial O", "symbol": "Nb_Zr–O_i", "method": "Plane-wave PAW DFT, in a supercell of 144 sites with one k-point away from Γ, Gaussian smearing of 0.01 eV and no symmetry, at 0 K and without vibrations, dispersion or spin–orbit coupling. Each charge starts from its own lowest site, structure and spin, which a search of many sites, rebonded shapes and random moves had found in r²SCAN and HSE06, without strain and with an older build. HSE06 relaxed the atoms to 0.005 eV/Å without strain, and to 0.01 at each strain of the series. DD-r²SCAN and r²SCAN each moved the atoms again, without strain. Each method has its own lattice and elastic constants, and its cutoff's middle is 510 eV in HSE06, 570 eV in DD-r²SCAN and 570 eV in r²SCAN. DD-r²SCAN is a dielectric-dependent global hybrid on r²SCAN, whose 20.6% of exact exchange is the inverse of r²SCAN's optical permittivity. Each relaxed cell was searched for lower electronic states, with an open shell's net spin held. A strained one starts from the unstrained structure and magnetic order, so another form may come lower under strain. Dipoles come from the stress less the perfect supercell's, averaged over the defect's own symmetry. Charged formation energies have Kumagai and Oba's correction, with r²SCAN's static permittivity and its slope in the strain. Their dipoles take the band edge's own slope, in place of the program's estimated offset.", "known_error": "Against measurements, and as a share of their mean size, HSE06 missed the volumes of 12 dopants in Si, Ge, GaAs and diamond by 20% on average, the pressure shifts of 16 levels in Si, Ge, GaAs and InP by 19%, and the traceless dipoles of 6 defects in Si and diamond by 26%, with every clear sign right. Most of those levels' shifts are largely the band's own. No other host was checked, and so no oxide or nitride.", "definitions": "Strain and stress are positive in tension. The conventional cell's a lies along x and its b in the plane of x and y, and tensors are listed as xx, yy, zz, yz, xz and xy. The elastic dipole is minus the formation energy's slope in the strain, with the atoms' chemical potentials fixed. The relaxation volume is that energy's slope in the pressure, where 1 Å³ is 6.24 meV/GPa. It's the crystal's change of volume at a fixed number of sites. An atom's listed neighbours are only its nearest, and may leave out bonds that are over about a tenth longer. A charged defect's values depend on where its electrons go, and have the Fermi level tied to the valence band's top unless they name the conduction band. Where a strain splits either edge, dipoles and slopes take its mean, while the series takes the highest valence state and the lowest conduction one. Under biaxial strain the crystal is a film on the named plane with a free face, and under uniaxial stress a bar along the named direction with free sides, both by linear elasticity. The values hold only for the printed form and its copies under the host's symmetry. Any form on an unlike site or along an unlike bond wasn't strained, though it can lie close in energy and have slopes of the other sign.", "notes": ["By the search it can also take the charge -3, +1 and +2, at which it wasn't strained.", "All the methods share a supercell and k-point that needn't have the host's symmetry. Where an unpaired electron has nearly equal orbitals to choose from, that can pick one or turn the dipole."], "host_crystal": {"space_group": "P2_1/c", "a_b_c_Å": {"HSE06": [5.15, 5.197, 5.323], "DD-r²SCAN": [5.135, 5.199, 5.305], "r²SCAN": [5.153, 5.225, 5.33]}, "β_in_HSE06_degrees": 99.6, "volume_per_atom_Å3": {"HSE06": 11.71, "DD-r²SCAN": 11.65, "r²SCAN": 11.8}, "bulk_modulus_GPa": {"HSE06": 203, "DD-r²SCAN": 185, "r²SCAN": 176}, "elastic_constants_in_HSE06_GPa": {"C11": 344, "C12": 177, "C13": 107, "C15": 45, "C22": 393, "C23": 170, "C25": -6, "C33": 293, "C35": 1, "C44": 87, "C46": -10, "C55": 92, "C66": 130}, "band_gap_eV": {"HSE06": 5.3, "DD-r²SCAN": 6.02, "r²SCAN": 4.15}, "gap_under_pressure_meV_per_GPa": {"HSE06": -3.6, "DD-r²SCAN": 1.9, "r²SCAN": 0.8}, "dipole_to_add_per_unit_charge_for_the_conduction_band_in_HSE06_eV": [0.1, 3.7, -3.5, 0.0, -2.1, 0.0]}, "states": [{"charge": -1, "net_spin_μB": 0, "structure_in_HSE06": {"point_group_within_0.1_Å": "1", "in_words": "One Nb has 7 O at 1.93 to 2.30 Å and 1 O at 2.50 Å, and lies 0.29 Å from a site of Zr, which in the perfect crystal has 7 neighbours at a mean 2.15 Å. One O has 1 Nb at 1.93 Å, 2 Zr at 2.21 to 2.23 Å and 1 O at 2.28 Å, and lies 0.89 Å from a site of O, which in the perfect crystal has 3 neighbours at a mean 2.08 Å. One O lies between the sites, with 1 Nb at 1.98 Å, 2 Zr at 2.17 to 2.24 Å and 2 O at 2.28 to 2.34 Å. The host's other largest moves are O by 0.45 Å and O by 0.33 Å.", "nearest_atoms_Å": ["Nb 0.58 -0.85 -0.27", "O -0.69 -0.22 1.04", "O 0.08 1.01 -0.72", "O -0.84 -2.15 -0.58", "O 0.20 -0.71 -2.30", "O 2.37 0.01 -1.12", "Zr -1.86 1.46 0.15", "Zr 1.13 1.12 -2.70", "Zr 0.36 1.07 2.51", "O 1.44 -2.42 1.16", "O 1.85 0.07 1.42", "O -0.95 -0.19 3.43", "O 1.91 -2.62 -1.42"]}, "Bader_charges_and_volumes_in_HSE06": "Nb +2.89 e and 8.9 Å³; O -1.24 e and 11.1 Å³; O -1.24 e and 11.0 Å³; the perfect host's O -1.36 e and 12.7 Å³; the perfect host's Zr +2.73 e and 9.8 Å³", "elastic_dipole_eV": {"HSE06": [-5.8, -2.6, -2.0, 1.7, 4.0, 2.1], "DD-r²SCAN": [-4.9, -4.7, 0.6, 1.8, 4.2, 2.1], "r²SCAN": [-4.1, -3.9, 1.2, 1.7, 3.9, 2.0]}, "relaxation_volume_Å3": {"HSE06": -3.4, "DD-r²SCAN": -2.6, "r²SCAN": -2.1}, "relaxation_volume_with_the_Fermi_level_at_the_conduction_band_Å3": {"HSE06": -2.9, "DD-r²SCAN": -2.9, "r²SCAN": -2.2}, "slopes_of_the_formation_energy": {"meV_per_%_of_biaxial_strain": {"(0 0 1)": {"HSE06": 81, "DD-r²SCAN": 117, "r²SCAN": 106}}, "meV_per_%_of_strain_under_uniaxial_stress": {"[1 0 0]": {"HSE06": 65, "DD-r²SCAN": 52, "r²SCAN": 47}}}}, {"charge": -2, "net_spin_μB": 1, "structure_in_HSE06": {"point_group_within_0.04_Å": "1", "in_words": "One Nb has 8 O at 2.04 to 2.37 Å, and lies 0.20 Å from a site of Zr, which in the perfect crystal has 7 neighbours at a mean 2.15 Å. One O has 1 Nb at 2.04 Å, 2 Zr at 2.13 Å and 2 O at 2.33 to 2.41 Å, and lies 0.86 Å from a site of O, which in the perfect crystal has 3 neighbours at a mean 2.08 Å. One O lies between the sites, with 1 Nb at 2.08 Å, 2 Zr at 2.09 to 2.18 Å and 2 O at 2.33 to 2.38 Å. The host's other largest moves are O by 0.52 Å, Zr by 0.40 Å and O by 0.36 Å. The largest moments, in μB, are 0.77 on Nb.", "nearest_atoms_Å": ["Nb 0.64 -0.91 -0.27", "O -0.70 -0.17 1.09", "O 0.04 1.02 -0.76", "O -0.92 -2.21 -0.57", "Zr -1.80 1.40 0.16", "Zr 0.32 1.03 2.52", "Zr 1.08 1.12 -2.68", "O 0.19 -0.73 -2.35", "O 2.37 0.05 -1.15", "O 1.39 -2.49 1.24", "O 1.85 0.05 1.46", "O 1.86 -2.61 -1.38", "O -0.99 -0.20 3.48"]}, "Bader_charges_and_volumes_in_HSE06": "Nb +2.52 e and 10.1 Å³; O -1.29 e and 11.3 Å³; O -1.28 e and 11.1 Å³", "elastic_dipole_eV": {"HSE06": [-0.3, 0.0, -0.7, -0.1, 4.0, 2.0], "DD-r²SCAN": [1.4, -2.0, 3.8, 0.1, 4.0, 1.9], "r²SCAN": [1.5, -1.6, 3.9, 0.0, 3.6, 1.9]}, "relaxation_volume_Å3": {"HSE06": -1.0, "DD-r²SCAN": 1.3, "r²SCAN": 1.6}, "relaxation_volume_with_the_Fermi_level_at_the_conduction_band_Å3": {"HSE06": 0.2, "DD-r²SCAN": 0.7, "r²SCAN": 1.4}, "slopes_of_the_formation_energy": {"meV_per_%_of_biaxial_strain": {"(0 0 1)": {"HSE06": 13, "DD-r²SCAN": 58, "r²SCAN": 54}}, "meV_per_%_of_strain_under_uniaxial_stress": {"[1 0 0]": {"HSE06": 23, "DD-r²SCAN": 1, "r²SCAN": 0}}}}], "levels": [{"transition": "(-1/-2)", "above_the_valence_band_eV": {"HSE06": 4.25, "DD-r²SCAN": 4.59, "r²SCAN": 3.62}, "growth_of_its_distance_from_the_valence_band_meV_per_GPa": {"HSE06": 15, "DD-r²SCAN": 25, "r²SCAN": 23}, "growth_of_its_distance_from_the_conduction_band_meV_per_GPa": {"HSE06": -19, "DD-r²SCAN": -23, "r²SCAN": -22}}], "agreement_of_the_methods": "Each of the defect's volumes and slopes has 3 methods. Of the 10 that aren't close to zero, they differ on the sign of 2 (the volume of the charge -2 and the uniaxial slope for the charge -2 on [1 0 0]), and their range is a median 38% of the largest size. They agree on the order of the charges' volumes.", "series_in_HSE06": {"hydrostatic_pressure": {"volume_change_%": [-1.5, 0.0, 1.5], "pressure_GPa": [2.91, 0.0, -3.05], "band_gap_eV": [5.294, 5.296, 5.311], "charge_-1": {"change_in_formation_energy_meV": [-50, 0, 70], "mean_distance_from_Nb_to_its_5_nearest_O_Å": [2.021, 2.02, 2.019], "mean_distance_from_O_to_its_1_nearest_Nb_Å": [1.959, 1.957, 1.954]}, "charge_-2": {"change_in_formation_energy_meV": [8, 0, 33], "mean_distance_from_Nb_to_its_5_nearest_O_Å": [2.095, 2.097, 2.099], "mean_distance_from_O_to_its_1_nearest_Nb_Å": [2.058, 2.061, 2.063]}, "(-1/-2)_above_the_valence_band_eV": [4.311, 4.253, 4.216]}, "biaxial_strain_on_(0 0 1)": {"strain_%": [-2.0, -1.0, 0.0, 1.0, 2.0], "stress_GPa": [-8.19, -4.09, 0.0, 3.97, 7.74], "volume_change_per_unit_strain": 1.05, "band_gap_eV": [5.553, 5.396, 5.296, 5.226, 5.17], "rise_of_the_valence_top_beyond_its_mean_slope_meV": [-42, -12, 0, -10, -36], "charge_-1": {"change_in_formation_energy_meV": [-105, -70, 0, 85, 170], "mean_distance_from_Nb_to_its_5_nearest_O_Å": [2.017, 2.019, 2.02, 2.021, 2.023], "mean_distance_from_O_to_its_1_nearest_Nb_Å": [1.964, 1.96, 1.957, 1.954, 1.954]}, "charge_-2": {"change_in_formation_energy_meV": [67, 8, 0, 28, 73], "mean_distance_from_Nb_to_its_5_nearest_O_Å": [2.091, 2.094, 2.097, 2.1, 2.102], "mean_distance_from_O_to_its_1_nearest_Nb_Å": [2.059, 2.059, 2.061, 2.063, 2.066]}, "(-1/-2)_above_the_valence_band_eV": [4.425, 4.331, 4.253, 4.196, 4.156]}, "uniaxial_stress_along_[1 0 0]": {"strain_%": [-1.0, 0.0, 1.0], "stress_GPa": [-2.3, 0.0, 2.43], "volume_change_per_unit_strain": 0.47, "band_gap_eV": [5.296, 5.296, 5.285], "charge_-1": {"change_in_formation_energy_meV": [-59, 0, 70], "mean_distance_from_Nb_to_its_5_nearest_O_Å": [2.019, 2.02, 2.021], "mean_distance_from_O_to_its_1_nearest_Nb_Å": [1.956, 1.957, 1.958]}, "charge_-2": {"change_in_formation_energy_meV": [-15, 0, 28], "mean_distance_from_Nb_to_its_5_nearest_O_Å": [2.095, 2.097, 2.099], "mean_distance_from_O_to_its_1_nearest_Nb_Å": [2.058, 2.061, 2.063]}, "(-1/-2)_above_the_valence_band_eV": [4.297, 4.253, 4.212]}}, "run_times": ["HSE06 relaxation and search for lower states of the perfect supercell, in the DFT code (144 atoms): 37 s on one H200.", "HSE06 relaxation and search for lower states, in the DFT code, 2 runs (145 atoms): 33 to 40 s each on one H100.", "HSE06 relaxations and searches for lower states under strain of the perfect supercell, in the DFT code, 2 runs (144 atoms): 54 to 107 s each on one H100.", "HSE06 relaxations and searches for lower states under strain of the perfect supercell, in the DFT code (144 atoms): 51 s on one H200.", "HSE06 relaxations and searches for lower states under strain, in the DFT code, 2 runs (145 atoms): 213 to 229 s each on one H100.", "DD-r²SCAN relaxation and search for lower states of the perfect supercell, in the DFT code (144 atoms): 49 s on one H200.", "DD-r²SCAN relaxation and search for lower states, in the DFT code, 2 runs (145 atoms): 47 to 62 s each on one H100.", "r²SCAN relaxation and search for lower states of the perfect supercell, in the DFT code (144 atoms): 147 s on 8 vCPUs (AMD EPYC).", "r²SCAN relaxation and search for lower states, in the DFT code, 2 runs (145 atoms): 321 to 370 s each on 8 vCPUs (AMD EPYC 9755)."]}